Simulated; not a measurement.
{"property": "cleavage with guests", "host": "Cu", "host_structure": "fcc", "plane": "(1 1 1)", "guest": "S on Cu sites", "coverage": "9.04 per nm², which is 1 in 2 of the plane's own cells", "series": ["The cleavage of fcc Cu on (1 1 1), with guests on Cu sites, 1 in 2 cells", "The cleavage of fcc Cu on (1 1 1), with S on Cu sites"], "definition": "The guests lie in an ordered sheet at the cut. The work of separation is the energy to part the crystal at a cut, per unit area, and so is the sum of the two new faces' energies. The rigid one moves the two sides apart with no atom relaxed, and the traction is its slope with the opening. The relaxed work's change for each guest is the guest's energy on the new face less that in the crystal, which is the segregation energy in Rice and Wang's theory of embrittlement. A negative one weakens the crystal. The number of guests is fixed, as in a fast fracture, and every cell is neutral. The relaxed work takes them from their lowest form in the crystal to their lowest on a face, and the rigid one parts the crystal as it has relaxed around them. The rigid values are those of one cut. The cut one layer further along, or one that leaves the guests on the other half, can be weaker. Other defects of the same atoms in the crystal, such as an interstitial guest beside a vacancy, weren't searched, and may be lower. The z axis is the plane's normal, so a slab's upper face is (1 1 1).", "method": "r²SCAN in VASP 6.6.1 (a patched build), on 14 sites that are 14.4 Å thick, in a cell of 2.53 × 4.38 Å, with about 12.5 Å of vacuum once they're apart. The learned potential PET-MAD ranked the plane's cuts, of which r²SCAN's lowest was taken, and searched the clean faces for a reconstruction in this cell. It then relaxed the guest from the faces' outermost Cu sites, and from each sort of Cu site in the crystal, in 22 relaxations. r²SCAN relaxed the lowest forms, and every value and structure here is DFT's. In the crystal the plane's lattice and the cell's lean were held, and its height relaxed on the coarser mesh, so the traction at no opening isn't quite zero. The guest was given no moment of its own in its relaxations. Proposed forms in which a layer peels off, or a whole dense plane of a clean face slides onto other sites, were left out, since in a metastable crystal they begin another phase. The slab's middle, with 2 of its atoms, was held as in the crystal. The rest was relaxed on 72 k-points, and the energy is on 216 k-points, with Methfessel–Paxton smearing of 0.3 eV and, where its faces differ, a dipole correction. A relaxation had that only if the slab has a gap and its two vacuum levels differ by over 1 eV. The closed cell has the same points in the plane, and its cut was opened by lengthening its third vector, with fewer points along that as it opens, which can move the curve's tail by up to 3% of the work. All values are from plane waves to 600 eV and the PAW datasets Cu_GW and S_h. Stresses were corrected for the basis's Pulay stress. The clean cells were run without spin. PBEsol, RPBE and r²SCAN+rVV10 repeated the key energies, and the traction at r²SCAN's peak, as single points on its structures, strained to their own lattices, but for r²SCAN+rVV10, which is on r²SCAN's. The other functionals had the starting moments of r²SCAN's magnetic states, and tried no others. Bader's charges are from critic2. Neighbours are listed out to 3.08 Å, or to 1.22 times the nearest one's distance if that is more, and gaps are those on the k-mesh. There is no spin–orbit coupling, zero-point motion or temperature.", "known_errors": "On the cases calculated so far, the main method missed its check against published measurements, most of them taken from abstracts or at second hand: against solutes' measured enthalpies of segregation to elements' surfaces, the sign was right in 63 of 69. The size was off by 85% (0.33 eV) at the median of 30, and typically 1.7 times the measured one, and the order was right in 87% of the pairs whose measurements differ by over 30%. In a few tests, a finer k-mesh, a thicker slab or single points in a second code, our DFT code, moved a guest's change in the relaxed work by about 0.01 eV, or under 1% of its cell's work. A harder search of 9 random cases moved none by over 0.01 eV. Those forms are included, but a face, or a guest on a site, may have a lower one too. The changes in the rigid work and the traction depend far more on the guest's form, and on how it lies to the cut: with N in AlN, two equally low forms give the first as 0.0 and −1.0 eV. ", "change_in_the_relaxed_work_eV_per_guest": {"r2SCAN": -1.33, "PBEsol": -1.24, "RPBE": -1.11, "r2SCAN+rVV10": -1.36}, "agreement_on_that_change": "The methods agree on the sign. They span 0.25 eV, or 20% of their mean size.", "change_in_the_relaxed_work_percent": {"r2SCAN": -61.2, "PBEsol": -55.1, "RPBE": -68.6, "r2SCAN+rVV10": -52.8}, "change_in_the_rigid_work_eV_per_guest": {"r2SCAN": -1.28, "PBEsol": -1.19, "RPBE": -1.07, "r2SCAN+rVV10": -1.31}, "change_in_the_peak_traction_percent": {"r2SCAN": -58.9, "PBEsol": -49.0, "RPBE": -57.2, "r2SCAN+rVV10": -55.1}, "agreement_on_the_traction's_change": "The methods agree on the sign. They span 9.9 percentage points, or 18% of their mean size.", "relaxed_work_of_separation_J_per_m2": {"with_guests": {"r2SCAN": 1.22, "PBEsol": 1.476, "RPBE": 0.699, "r2SCAN+rVV10": 1.759}, "clean": {"r2SCAN": 3.14, "PBEsol": 3.29, "RPBE": 2.23, "r2SCAN+rVV10": 3.73}}, "peak_traction_GPa": {"with_guests": {"r2SCAN": 9.14, "PBEsol": 12.0, "RPBE": 7.42, "r2SCAN+rVV10": 10.8}, "clean": {"r2SCAN": 22.2, "PBEsol": 23.6, "RPBE": 17.3, "r2SCAN+rVV10": 24.1}}, "cut": {"bonds_broken_in_the_cell": "6 Cu–Cu of 2.53 Å", "outermost_atoms": "2 Cu on both faces", "gap_between_its_atomic_planes_ang": 2.06}, "perfect_crystal_r2SCAN": {"space_group": "Fm-3m (225)", "conventional_cell_to_which_the_indices_refer": {"a_ang": 3.573}, "atoms": [{"element": "Cu", "neighbours_ang": "12 Cu at 2.527", "bader_charge_e": 0.0}]}, "guest_in_the_crystal_r2SCAN": {"distance_from_the_cut's_middle_ang": 0.76, "neighbours_ang": "2 Cu at 2.242, 1 Cu at 2.330, 2 S at 2.527, 1 Cu at 2.562, 1 Cu at 2.582, 1 Cu at 2.611", "bader_charge_e": -0.55, "expansion_along_the_normal_ang": 0.44, "starts_on_the_coarser_mesh": [{"start": "one of the search's", "energy_eV": 0.22, "distance_from_the_cut's_middle_ang": 1.1, "neighbours_ang": "4 Cu at 2.527, 2 S at 2.527, 2 Cu at 2.593, 4 Cu at 2.667"}, {"start": "one of the search's", "ended": "as the one given"}], "structure": {"cell_ang": [[2.527, 0.0, 0.0], [0.0, 4.376, 0.0], [-1.263, 0.729, 14.884]], "atoms_ang": ["Cu 1.309 0.865 1.238", "Cu 2.579 1.538 3.267", "Cu 3.850 2.247 5.331", "Cu 5.121 2.952 7.397", "Cu 6.392 3.665 9.452", "Cu 7.663 4.348 11.551", "Cu 2.561 3.005 1.171", "Cu 3.838 3.719 3.250", "Cu 5.113 4.428 5.321", "Cu 6.385 5.137 7.376", "Cu 7.656 5.824 9.439", "Cu 8.927 6.550 11.449", "Cu 10.202 7.023 13.597", "S 7.664 4.838 14.087"]}}, "guest_on_a_face_r2SCAN": {"face": "upper", "height_over_the_host's_outermost_atom_ang": 0.63, "neighbours_ang": "1 Cu at 2.264, 1 Cu at 2.289, 1 Cu at 2.447, 2 S at 2.527", "bader_charge_e": -0.47, "work_function_eV": {"upper_face": 5.02, "lower_face": 4.85}, "starts_on_the_coarser_mesh": [{"start": "one of the search's", "ended": "as the one given"}], "structure": {"cell_ang": [[2.527, 0.0, 0.0], [0.0, 4.376, 0.0], [0.0, 0.0, 24.9]], "atoms_ang": ["Cu 1.263 0.728 6.293", "Cu 2.526 1.458 8.338", "Cu 3.790 2.190 10.385", "Cu 5.053 2.918 12.439", "Cu 6.316 3.673 14.527", "Cu 7.580 4.346 16.713", "Cu 2.526 2.916 6.299", "Cu 3.790 3.648 8.337", "Cu 5.053 4.376 10.390", "Cu 6.316 5.106 12.439", "Cu 7.580 5.809 14.461", "Cu 8.843 6.527 16.417", "Cu 10.107 6.752 18.522", "S 10.107 4.576 19.149"]}}, "clean_slab_r2SCAN": {"work_function_eV": 4.84, "largest_move_from_the_crystal's_sites_ang": 0.03}, "rigid_opening_with_guests_r2SCAN": {"columns": ["opening_ang", "energy_J_per_m2", "traction_GPa"], "rows": ["0 | 0.0 | 0.22", "0.25 | 0.137 | 8.44", "0.39 | 0.263 | 9.14", "0.45 | 0.317 | 9.1", "0.65 | 0.492 | 8.2", "0.9 | 0.681 | 6.72", "1.4 | 0.953 | 4.12", "2.2 | 1.172 | 1.64", "apart | 1.295 | –"]}, "rigid_opening_clean_r2SCAN": {"columns": ["opening_ang", "energy_J_per_m2", "traction_GPa"], "rows": ["0 | 0.0 | -0.06", "0.25 | 0.278 | 18.6", "0.45 | 0.699 | 22.2", "0.65 | 1.139 | 21.2", "0.9 | 1.627 | 17.7", "1.4 | 2.323 | 10.6", "2.2 | 2.87 | 4.18", "apart | 3.151 | –"]}, "run_times": ["r²SCAN relaxation of the crystal, in VASP (1 atoms): 227 s on 16 vCPUs (AMD EPYC).", "a search of cuts and their faces on the learned potential PET-MAD (7 atoms): 66 s on 16 vCPUs (Intel Xeon).", "r²SCAN relaxation of a slab, in VASP, 3 runs (7 to 14 atoms): 104 to 612 s each on 16 vCPUs (AMD EPYC).", "r²SCAN relaxation of a slab, from a shake, in VASP, 2 runs (7 to 14 atoms): 236 to 583 s each on 16 vCPUs (AMD EPYC).", "a search of faces in a wider cell on the learned potential PET-MAD (14 atoms): 86 s on 16 vCPUs (Intel Xeon).", "a search of a guest's sites on the learned potential PET-MAD (14 atoms): 110 s on 16 vCPUs (Intel Xeon).", "r²SCAN single point of the closed cell, in VASP, 3 runs (14 atoms): 194 to 1,043 s each on 16 vCPUs (AMD EPYC, Intel Xeon).", "r²SCAN single point of a slab, in VASP, 4 runs (14 atoms): 436 to 886 s each on 16 vCPUs (AMD EPYC, Intel Xeon).", "r²SCAN single point of a partly opened cut, in VASP, 13 runs (14 atoms): 543 to 1,731 s each on 16 vCPUs (AMD EPYC, Intel Xeon).", "PBEsol relaxation of the crystal, in VASP (1 atoms): 38 s on 16 vCPUs (AMD EPYC).", "PBEsol single point of the closed cell, in VASP, 2 runs (14 atoms): 347 to 839 s each on 16 vCPUs (AMD EPYC).", "PBEsol single point of a slab, in VASP, 4 runs (14 atoms): 268 to 573 s each on 16 vCPUs (AMD EPYC).", "PBEsol single point of a partly opened cut, in VASP, 2 runs (14 atoms): 470 to 1,089 s each on 16 vCPUs (AMD EPYC).", "RPBE relaxation of the crystal, in VASP (1 atoms): 43 s on 16 vCPUs (AMD EPYC).", "RPBE single point of the closed cell, in VASP, 2 runs (14 atoms): 603 to 971 s each on 16 vCPUs (AMD EPYC, Intel Xeon).", "RPBE single point of a slab, in VASP, 4 runs (14 atoms): 332 to 711 s each on 16 vCPUs (AMD EPYC, Intel Xeon).", "RPBE single point of a partly opened cut, in VASP, 2 runs (14 atoms): 465 to 1,217 s each on 16 vCPUs (AMD EPYC).", "r²SCAN+rVV10 single point of the closed cell, in VASP, 2 runs (14 atoms): 697 to 1,682 s each on 16 vCPUs (AMD EPYC).", "r²SCAN+rVV10 single point of a slab, in VASP, 4 runs (14 atoms): 499 to 766 s each on 16 vCPUs (AMD EPYC, Intel Xeon).", "r²SCAN+rVV10 single point of a partly opened cut, in VASP, 2 runs (14 atoms): 1,044 to 1,153 s each on 16 vCPUs (AMD EPYC).", "r²SCAN relaxation of the crystal with its guest, in VASP, 2 runs (14 atoms): 642 to 944 s each on 16 vCPUs (AMD EPYC)."]}